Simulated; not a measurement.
{"formula": "EuReN3", "space_group": "C2/c", "property": "altermagnetism and spin splitting", "method": {"name": "r²SCAN", "program": "dft", "known_error": "Its classing of a given order agreed with a second analysis for all 137 antiferromagnets in our tests, so it is as sure as the calculated order and structure."}, "notes": ["These values belong to the calculated collinear order, which may well not be the real one, and another order would have others.", "The values leave out spin–orbit coupling.", "The remaining notes are on the crystal's structure and ground state.", "r²SCAN can make the volume of a compound of divalent Eu 5% too small.", "r²SCAN puts europium's filled 4f states too high, so the real gap may be much wider than r²SCAN's.", "The ground state's band edges weren't searched for again with spin–orbit coupling, so its gap with that may be too wide. The ground state's two gaps alone don't show whether spin–orbit coupling has inverted the bands.", "r²SCAN can choose the wrong magnetic order, or give one to a crystal that really has none."], "structure": {"cell": {"a": 10.822, "b": 9.964, "c": 6.183, "beta": 108.1}, "sites": [["Eu", "4e", 0, 0.0906, 0.25], ["Eu", "4e", 0, 0.6828, 0.25], ["Re", "8f", 0.2093, 0.411, 0.2495], ["N", "8f", 0.1195, 0.111, 0.6596], ["N", "8f", 0.1343, 0.2572, 0.1561], ["N", "8f", 0.1507, 0.4806, 0.4872]], "relaxed_in": "r²SCAN", "starting_structure": "a guess, made by putting other elements into another crystal's structure, and relaxing or resizing it with learned potentials"}, "values": {"is_altermagnet": false, "largest_spin_moment_within_a_sphere_μB": 6.57}, "ground_state": {"method": "r²SCAN", "program": "dft", "energy_above_hull_meV_per_atom": 0, "magnetic_order": "antiferromagnetic"}, "notes_on_the_results": {"notes": ["In the calculated order, spins are parallel out to 3.58 Å, and opposed in all of the Eu1–Eu2 pairs at 3.83 Å and in all at 4.06 Å. An element's sites are numbered as they come in the structure. The real crystal's pattern can be another.", "It isn't an altermagnet, since a translation takes one spin's atoms to the other's, which makes the two spins' bands the same at every k-point. None of the orders that were searched is one."]}}